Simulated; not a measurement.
{"series": "Thermal ALD on Cu(111) from [Cu(Me-amd)]2", "what_changes": "the co-reactant", "about": "These values are gathered from the members' own records, and the series may have further members that aren't given here. A pair of members is compared in the methods that have both. The methods disagree on it if two put it in opposite orders, each by more than any stated margin, and it's otherwise too close to tell if one is within that margin. Signs are counted likewise. A percentage is null where the mean size is within the margin. Agreement between methods doesn't show that they're right.", "quantities": [{"quantity": "the lowest temperature at which the film grows, limited or not, in K", "methods_and_checks": ["Our own mean-field simulations of thermal ALD on one face of the film, every 25 °C from 50 to 650 °C, with rate constants from plane-wave DFT: rev-vdW-DF2's structures and vibrations, and each functional's single points. Doses are 10 Pa of the precursor for 2 s and 100 Pa of each co-reactant for 10 s. optB88-vdW is close kin to rev-vdW-DF2, and RPBE has no dispersion, which can give a molecule a false barrier to landing. The model has only the film's own surface and buries free carbon only where a quantity says so, so it can miss the decomposition that ends a real window. It assumes that by-products never return, so that an uphill cycle can run, that a dose of Si or B limits itself, and that just one layer of a compound film can react in a cycle, and mixes freely. It also assumes that H and a co-reactant's own species don't crowd the precursor's, though in DFT's layers they do. Many windows rest on that, so a note gives rev-vdW-DF2's value with shared crowding where it differs. Each cycle has its own list of steps, whose choice can change a carbon-bearing precursor's growth hundreds of times, and decide whether there is any. A full layer can jam, since a step's products need their whole size in it, which can give a false lack of growth. Growth can be very sensitive to those sizes: making one residue 7% smaller cut one cycle's a hundredfold, and giving fragments that differ only in H their own sizes, in place of one, moved some onsets by over 200 K, in several functionals alike. Growth counts as the film's where it's near its composition, the precursor doesn't go on depositing with its residues, and no one foreign solid stays favoured, with over one atom a nm² of its foreign elements on the face, through all the doses (in unlimited growth, the precursor's) of the last cycle, or of most of the last ones where they swing. One usually is after some dose, so a real film may be impure. Growth doesn't count as self-limited where a longer dose of the precursor, or of a co-reactant with Al or Zn, was found to raise the deposit steeply, to several layers. All four functionals put every checked deposition from a halide, a carbonyl or RuO4 too far uphill, by about half of its enthalpy's mean size, so a lack of growth, or etching, may be false even where they agree. This model missed our pass mark against published processes (70% of each outcome right, and temperatures within 50 K, better than guessing their median and 75% in order). So did an earlier version, whose cases guided its changes. It ran at its own doses, on flat faces, and is fitted to no case, but wasn't built blind to any. Growth counted, self-limited or not, at any temperature that the paper tried, unless one foreign solid stayed favoured. The figures are rev-vdW-DF2's. Its new cases are too few for a pass. Of 6 processes that grew the metal, it grew it in 3, but all of those are just old cases with one more dose. In 6 that grew an oxide or a nitride, it grew no metal, but nothing else either. For 7 precursors, its temperatures of decomposition were a mean 219 K from the published ones (42% of the absolute temperature; +162 K with its sign), or 120 K (23%; +40 K) if their carbon can become graphite, against 85 K for guessing their median. Many of the published ones are only upper bounds, and one is disputed. On the old cases, which are no test of the changes, it grew the metal in 19 of the 24 that did (RPBE in 4, and rev-vdW-DF2 in 2 if every adsorbate crowds every other), and wrongly in 3 of the 11 that didn't. It was off by 78 K (16%; +58 K) in 18 lowest reported temperatures of growth, against 47 K for guessing, and by 267 K (50%; +255 K) in 8 of decomposition, or 126 K (24%; +37 K) with graphite, against 86 K. Temperatures outside 50 to 650 °C count as those ends, and without graphite 9 of the 15 precursors didn't decompose below 650 °C. Most of the processes that grew the metal burn the ligands of Ru, Rh or Ir, and none confirms the model's growth from a chloride, or of a silicide or an aluminide. The model also missed our pass mark on published processes for Co, Cu, Ni, Pt, W and four nitrides, with no silicide or aluminide among them. They were listed beforehand, but the model was then changed after runs on closely related cycles, and a few weren't calculated. In rev-vdW-DF2 it grew the metal in 13 of 15 that did (7 if every adsorbate crowds every other, and 4 in RPBE), though two of those were only a Cu precursor's own decomposition. The count stayed at 13 until more of nitrogen's steps were added, which made it 14, but that came after these results had been seen, so the gain is no test. It grew the metal in just 2 of 12 more that had been set aside as poorer tests. It grew a conducting nitride in 2 of 10 that did, and only from 450 °C. Of 28 that gave an oxide, another nitride or nothing, it wrongly grew the conductor in 11 (4 with that crowding), and nothing in 14. With O₂ or O₃ as the only co-reactant, all 12 processes of Co, Cu, Ni and W really gave oxides, but it gave the metal in 7. It was off by a mean 122 K (23% of the absolute temperature; +89 K with its sign) in 11 lowest reported temperatures of growth, most of all on the nitrides, against 79 K for guessing their median. In 11 temperatures of decomposition, many only bounds and none on Cu or Ni, it was off by 264 K (51%; +264 K), or 135 K (26%; +84 K) with graphite, against 66 K. Those figures count as 650 °C the 2 that didn't grow below that, and the 7 that didn't decompose (1 with graphite)."], "members": [{"member": "(CH3)2NNH2", "note": "The cycles already deposit from 348 K in rev-vdW-DF2 (solid Cu3N) and 373 K in optB88-vdW (solid Cu3N), and only the favouring of that solid keeps this from counting. How much of it would form wasn't calculated. As the precursor lands, a ligand already lets go of much of its hold on the metal, so its binding includes that, and its first barriers aren't those of the whole molecule. Whether a search finds such a form is partly chance, and can make similar precursors' binding differ by over 2 eV. The precursor's carbon has no sink in the model's main runs, so any that stays shuts the face, and limits the growth by assumption. A lack of deposition by the precursor alone, or a window's upper end, is therefore no sign that it's stable. In the other limit, if its carbon can also become graphite with no barrier, which may be too easy, the precursor alone first goes on depositing at 125 °C in rev-vdW-DF2. Only bare C atoms and chains become graphite, so any other fragments can jam the face, and delay that by over 100 K. Growth counts as self-limited at 100 °C in rev-vdW-DF2; 125 °C in optB88-vdW, though it's unlimited at a lower temperature. Only thresholds tell the two apart, so it may still rise in step with the dose. Near or below the simulated amounts of NH* and N*, DFT's layers rebuild the face or react, so their saturation is unsure, and a real face may go on reacting.", "rev-vdW-DF2": 523.0, "r²SCAN+rVV10": 348.0, "optB88-vdW": 573.0, "RPBE": 698.0}, {"member": "(CH3)3CNH2", "note": "As the precursor lands, a ligand already lets go of much of its hold on the metal, so its binding includes that, and its first barriers aren't those of the whole molecule. Whether a search finds such a form is partly chance, and can make similar precursors' binding differ by over 2 eV. The precursor's carbon has no sink in the model's main runs, so any that stays shuts the face, and limits the growth by assumption. A lack of deposition by the precursor alone, or a window's upper end, is therefore no sign that it's stable. In the other limit, if its carbon can also become graphite with no barrier, which may be too easy, the precursor alone first goes on depositing at 125 °C in rev-vdW-DF2. Only bare C atoms and chains become graphite, so any other fragments can jam the face, and delay that by over 100 K.", "rev-vdW-DF2": 398.0, "r²SCAN+rVV10": 348.0, "optB88-vdW": 373.0, "RPBE": 698.0}, {"member": "Al(CH3)3", "note": "None up to 923 K in RPBE. The cycles already deposit from 698 K in RPBE (solid C), and only the favouring of that solid keeps this from counting. How much of it would form wasn't calculated. As the precursor lands, a ligand already lets go of much of its hold on the metal, so its binding includes that, and its first barriers aren't those of the whole molecule. Whether a search finds such a form is partly chance, and can make similar precursors' binding differ by over 2 eV. The precursor's carbon has no sink in the model's main runs, so any that stays shuts the face, and limits the growth by assumption. A lack of deposition by the precursor alone, or a window's upper end, is therefore no sign that it's stable. In the other limit, if its carbon can also become graphite with no barrier, which may be too easy, the precursor alone first goes on depositing at 125 °C in rev-vdW-DF2. Only bare C atoms and chains become graphite, so any other fragments can jam the face, and delay that by over 100 K.", "rev-vdW-DF2": 373.0, "r²SCAN+rVV10": 348.0, "optB88-vdW": 348.0}, {"member": "AlH3(N(CH3)3)", "note": "None up to 923 K in rev-vdW-DF2, r²SCAN+rVV10, optB88-vdW and RPBE. As the precursor lands, a ligand already lets go of much of its hold on the metal, so its binding includes that, and its first barriers aren't those of the whole molecule. Whether a search finds such a form is partly chance, and can make similar precursors' binding differ by over 2 eV. The precursor's carbon has no sink in the model's main runs, so any that stays shuts the face, and limits the growth by assumption. A lack of deposition by the precursor alone, or a window's upper end, is therefore no sign that it's stable. In the other limit, if its carbon can also become graphite with no barrier, which may be too easy, the precursor alone first goes on depositing at 125 °C in rev-vdW-DF2. Only bare C atoms and chains become graphite, so any other fragments can jam the face, and delay that by over 100 K."}, {"member": "B2H6", "note": "None up to 923 K in RPBE. Perhaps lower in rev-vdW-DF2, r²SCAN+rVV10 and optB88-vdW. The cycles already deposit from 698 K in RPBE (solid B), and only the favouring of that solid keeps this from counting. How much of it would form wasn't calculated. At 100 °C rev-vdW-DF2 favours solid B after B2H6, by 0.48 eV an atom. The model keeps such atoms on top, for another dose to remove, so a real film may be less pure, or that solid. As the precursor lands, a ligand already lets go of much of its hold on the metal, so its binding includes that, and its first barriers aren't those of the whole molecule. Whether a search finds such a form is partly chance, and can make similar precursors' binding differ by over 2 eV. The precursor's carbon has no sink in the model's main runs, so any that stays shuts the face, and limits the growth by assumption. A lack of deposition by the precursor alone, or a window's upper end, is therefore no sign that it's stable. In the other limit, if its carbon can also become graphite with no barrier, which may be too easy, the precursor alone first goes on depositing at 125 °C in rev-vdW-DF2. Only bare C atoms and chains become graphite, so any other fragments can jam the face, and delay that by over 100 K.", "rev-vdW-DF2": 323.0, "r²SCAN+rVV10": 323.0, "optB88-vdW": 323.0}, {"member": "CH3CH(CH3)OH", "note": "As the precursor lands, a ligand already lets go of much of its hold on the metal, so its binding includes that, and its first barriers aren't those of the whole molecule. Whether a search finds such a form is partly chance, and can make similar precursors' binding differ by over 2 eV. The precursor's carbon has no sink in the model's main runs, so any that stays shuts the face, and limits the growth by assumption. A lack of deposition by the precursor alone, or a window's upper end, is therefore no sign that it's stable. In the other limit, if its carbon can also become graphite with no barrier, which may be too easy, the precursor alone first goes on depositing at 125 °C in rev-vdW-DF2. Only bare C atoms and chains become graphite, so any other fragments can jam the face, and delay that by over 100 K.", "rev-vdW-DF2": 398.0, "r²SCAN+rVV10": 348.0, "optB88-vdW": 373.0, "RPBE": 698.0}, {"member": "CH3CH2I and then H2", "note": "Perhaps lower in rev-vdW-DF2. With shared crowding, 648 K. The cycles already deposit from 323 K in r²SCAN+rVV10 (solid CuI), and only the favouring of that solid keeps this from counting. How much of it would form wasn't calculated. As the precursor lands, a ligand already lets go of much of its hold on the metal, so its binding includes that, and its first barriers aren't those of the whole molecule. Whether a search finds such a form is partly chance, and can make similar precursors' binding differ by over 2 eV. The precursor's carbon has no sink in the model's main runs, so any that stays shuts the face, and limits the growth by assumption. A lack of deposition by the precursor alone, or a window's upper end, is therefore no sign that it's stable. In the other limit, if its carbon can also become graphite with no barrier, which may be too easy, the precursor alone first goes on depositing at 125 °C in rev-vdW-DF2. Only bare C atoms and chains become graphite, so any other fragments can jam the face, and delay that by over 100 K. Up to 400 °C the film is etched as CuI in only some functionals (375 to 400 °C in RPBE), so that may be their error. At 375 °C that gas's vapour pressure is about 1e-5 Pa in rev-vdW-DF2, 1e-8 Pa in r²SCAN+rVV10, 1e-5 Pa in optB88-vdW and 1e2 Pa in RPBE.", "rev-vdW-DF2": 323.0, "r²SCAN+rVV10": 348.0, "optB88-vdW": 373.0, "RPBE": 923.0}, {"member": "CH3CH2OH", "note": "Perhaps lower in rev-vdW-DF2, r²SCAN+rVV10 and optB88-vdW. As the precursor lands, a ligand already lets go of much of its hold on the metal, so its binding includes that, and its first barriers aren't those of the whole molecule. Whether a search finds such a form is partly chance, and can make similar precursors' binding differ by over 2 eV. The precursor's carbon has no sink in the model's main runs, so any that stays shuts the face, and limits the growth by assumption. A lack of deposition by the precursor alone, or a window's upper end, is therefore no sign that it's stable. In the other limit, if its carbon can also become graphite with no barrier, which may be too easy, the precursor alone first goes on depositing at 125 °C in rev-vdW-DF2. Only bare C atoms and chains become graphite, so any other fragments can jam the face, and delay that by over 100 K.", "rev-vdW-DF2": 323.0, "r²SCAN+rVV10": 323.0, "optB88-vdW": 323.0, "RPBE": 698.0}, {"member": "H2", "note": "Perhaps lower in rev-vdW-DF2 and r²SCAN+rVV10. With shared crowding, 348 K. As the precursor lands, a ligand already lets go of much of its hold on the metal, so its binding includes that, and its first barriers aren't those of the whole molecule. Whether a search finds such a form is partly chance, and can make similar precursors' binding differ by over 2 eV. The precursor's carbon has no sink in the model's main runs, so any that stays shuts the face, and limits the growth by assumption. A lack of deposition by the precursor alone, or a window's upper end, is therefore no sign that it's stable. In the other limit, if its carbon can also become graphite with no barrier, which may be too easy, the precursor alone first goes on depositing at 125 °C in rev-vdW-DF2. Only bare C atoms and chains become graphite, so any other fragments can jam the face, and delay that by over 100 K.", "rev-vdW-DF2": 323.0, "r²SCAN+rVV10": 323.0, "optB88-vdW": 373.0, "RPBE": 698.0}, {"member": "H2O", "note": "With shared crowding, 423 K. The cycles already deposit from 348 K in r²SCAN+rVV10 (solid CuO) and 373 K in optB88-vdW (solid CuO), and only the favouring of that solid keeps this from counting. How much of it would form wasn't calculated. As the precursor lands, a ligand already lets go of much of its hold on the metal, so its binding includes that, and its first barriers aren't those of the whole molecule. Whether a search finds such a form is partly chance, and can make similar precursors' binding differ by over 2 eV. The precursor's carbon has no sink in the model's main runs, so any that stays shuts the face, and limits the growth by assumption. A lack of deposition by the precursor alone, or a window's upper end, is therefore no sign that it's stable. In the other limit, if its carbon can also become graphite with no barrier, which may be too easy, the precursor alone first goes on depositing at 125 °C in rev-vdW-DF2. Only bare C atoms and chains become graphite, so any other fragments can jam the face, and delay that by over 100 K.", "rev-vdW-DF2": 398.0, "r²SCAN+rVV10": 373.0, "optB88-vdW": 398.0, "RPBE": 698.0}, {"member": "H2O2", "note": "With shared crowding, 823 K. The cycles already deposit from 373 K in rev-vdW-DF2 (solid Cu2O), 423 K in r²SCAN+rVV10 (solid CuO) and 448 K in optB88-vdW (solid Cu3N), and only the favouring of that solid keeps this from counting. How much of it would form wasn't calculated. At 125 °C rev-vdW-DF2 favours solid Cu3N (which is unstable to its elements at 300 °C, and so stands for an impure film) after [Cu(Me-amd)]2, by 0.04 eV an atom; and CuO after H2O2, by 0.15 eV an atom. The model keeps such atoms on top, for another dose to remove, so a real film may be less pure, or that solid. As the precursor lands, a ligand already lets go of much of its hold on the metal, so its binding includes that, and its first barriers aren't those of the whole molecule. Whether a search finds such a form is partly chance, and can make similar precursors' binding differ by over 2 eV. The precursor's carbon has no sink in the model's main runs, so any that stays shuts the face, and limits the growth by assumption. A lack of deposition by the precursor alone, or a window's upper end, is therefore no sign that it's stable. In the other limit, if its carbon can also become graphite with no barrier, which may be too easy, the precursor alone first goes on depositing at 125 °C in rev-vdW-DF2. Only bare C atoms and chains become graphite, so any other fragments can jam the face, and delay that by over 100 K. Near or below the simulated amounts of N* and O*, DFT's layers rebuild the face or react, so their saturation is unsure, and a real face may go on reacting.", "rev-vdW-DF2": 398.0, "r²SCAN+rVV10": 548.0, "optB88-vdW": 523.0, "RPBE": 673.0}, {"member": "HCHO", "note": "As the precursor lands, a ligand already lets go of much of its hold on the metal, so its binding includes that, and its first barriers aren't those of the whole molecule. Whether a search finds such a form is partly chance, and can make similar precursors' binding differ by over 2 eV. The precursor's carbon has no sink in the model's main runs, so any that stays shuts the face, and limits the growth by assumption. A lack of deposition by the precursor alone, or a window's upper end, is therefore no sign that it's stable. In the other limit, if its carbon can also become graphite with no barrier, which may be too easy, the precursor alone first goes on depositing at 125 °C in rev-vdW-DF2. Only bare C atoms and chains become graphite, so any other fragments can jam the face, and delay that by over 100 K.", "rev-vdW-DF2": 398.0, "r²SCAN+rVV10": 348.0, "optB88-vdW": 373.0, "RPBE": 698.0}, {"member": "HCOOH", "note": "Perhaps lower in rev-vdW-DF2, r²SCAN+rVV10 and optB88-vdW. As the precursor lands, a ligand already lets go of much of its hold on the metal, so its binding includes that, and its first barriers aren't those of the whole molecule. Whether a search finds such a form is partly chance, and can make similar precursors' binding differ by over 2 eV. The precursor's carbon has no sink in the model's main runs, so any that stays shuts the face, and limits the growth by assumption. A lack of deposition by the precursor alone, or a window's upper end, is therefore no sign that it's stable. In the other limit, if its carbon can also become graphite with no barrier, which may be too easy, the precursor alone first goes on depositing at 125 °C in rev-vdW-DF2. Only bare C atoms and chains become graphite, so any other fragments can jam the face, and delay that by over 100 K.", "rev-vdW-DF2": 323.0, "r²SCAN+rVV10": 323.0, "optB88-vdW": 323.0, "RPBE": 698.0}, {"member": "HI and then H2", "note": "None up to 923 K in RPBE. Perhaps lower in rev-vdW-DF2. With shared crowding, 648 K. The cycles already deposit from 323 K in r²SCAN+rVV10 (solid CuI) and 323 K in optB88-vdW (solid CuI), and only the favouring of that solid keeps this from counting. How much of it would form wasn't calculated. As the precursor lands, a ligand already lets go of much of its hold on the metal, so its binding includes that, and its first barriers aren't those of the whole molecule. Whether a search finds such a form is partly chance, and can make similar precursors' binding differ by over 2 eV. The precursor's carbon has no sink in the model's main runs, so any that stays shuts the face, and limits the growth by assumption. A lack of deposition by the precursor alone, or a window's upper end, is therefore no sign that it's stable. In the other limit, if its carbon can also become graphite with no barrier, which may be too easy, the precursor alone first goes on depositing at 125 °C in rev-vdW-DF2. Only bare C atoms and chains become graphite, so any other fragments can jam the face, and delay that by over 100 K. Up to 400 °C the film is etched as CuI in only some functionals (250 to 400 °C in RPBE), so that may be their error. At 250 °C that gas's vapour pressure is about 1e-9 Pa in rev-vdW-DF2, 1e-13 Pa in r²SCAN+rVV10, 1e-9 Pa in optB88-vdW and 1e-1 Pa in RPBE.", "rev-vdW-DF2": 323.0, "r²SCAN+rVV10": 373.0, "optB88-vdW": 373.0}, {"member": "N2H4", "note": "With shared crowding, 523 K. The cycles already deposit from 398 K in rev-vdW-DF2 (solid Cu3N), 348 K in r²SCAN+rVV10 (solid Cu3N) and 373 K in optB88-vdW (solid Cu3N), and only the favouring of that solid keeps this from counting. How much of it would form wasn't calculated. As the precursor lands, a ligand already lets go of much of its hold on the metal, so its binding includes that, and its first barriers aren't those of the whole molecule. Whether a search finds such a form is partly chance, and can make similar precursors' binding differ by over 2 eV. The precursor's carbon has no sink in the model's main runs, so any that stays shuts the face, and limits the growth by assumption. A lack of deposition by the precursor alone, or a window's upper end, is therefore no sign that it's stable. In the other limit, if its carbon can also become graphite with no barrier, which may be too easy, the precursor alone first goes on depositing at 125 °C in rev-vdW-DF2. Only bare C atoms and chains become graphite, so any other fragments can jam the face, and delay that by over 100 K. Near or below the simulated amounts of N*, DFT's layers rebuild the face or react, so their saturation is unsure, and a real face may go on reacting.", "rev-vdW-DF2": 473.0, "r²SCAN+rVV10": 373.0, "optB88-vdW": 573.0, "RPBE": 698.0}, {"member": "N2O", "note": "With shared crowding, 823 K. The cycles already deposit from 398 K in rev-vdW-DF2 (solid C), 423 K in r²SCAN+rVV10 (solid C) and 423 K in optB88-vdW (solid C), and only the favouring of that solid keeps this from counting. How much of it would form wasn't calculated. As the precursor lands, a ligand already lets go of much of its hold on the metal, so its binding includes that, and its first barriers aren't those of the whole molecule. Whether a search finds such a form is partly chance, and can make similar precursors' binding differ by over 2 eV. The precursor's carbon has no sink in the model's main runs, so any that stays shuts the face, and limits the growth by assumption. A lack of deposition by the precursor alone, or a window's upper end, is therefore no sign that it's stable. In the other limit, if its carbon can also become graphite with no barrier, which may be too easy, the precursor alone first goes on depositing at 125 °C in rev-vdW-DF2. Only bare C atoms and chains become graphite, so any other fragments can jam the face, and delay that by over 100 K. Near or below the simulated amounts of N* and O*, DFT's layers rebuild the face or react, so their saturation is unsure, and a real face may go on reacting.", "rev-vdW-DF2": 473.0, "r²SCAN+rVV10": 523.0, "optB88-vdW": 473.0, "RPBE": 698.0}, {"member": "NH3", "note": "With shared crowding, 423 K. The cycles already deposit from 373 K in optB88-vdW (solid Cu3N), and only the favouring of that solid keeps this from counting. How much of it would form wasn't calculated. As the precursor lands, a ligand already lets go of much of its hold on the metal, so its binding includes that, and its first barriers aren't those of the whole molecule. Whether a search finds such a form is partly chance, and can make similar precursors' binding differ by over 2 eV. The precursor's carbon has no sink in the model's main runs, so any that stays shuts the face, and limits the growth by assumption. A lack of deposition by the precursor alone, or a window's upper end, is therefore no sign that it's stable. In the other limit, if its carbon can also become graphite with no barrier, which may be too easy, the precursor alone first goes on depositing at 125 °C in rev-vdW-DF2. Only bare C atoms and chains become graphite, so any other fragments can jam the face, and delay that by over 100 K.", "rev-vdW-DF2": 398.0, "r²SCAN+rVV10": 348.0, "optB88-vdW": 398.0, "RPBE": 698.0}, {"member": "NH3 and then H2", "note": "Perhaps lower in rev-vdW-DF2 and r²SCAN+rVV10. With shared crowding, 348 K. The cycles already deposit from 373 K in optB88-vdW (solid Cu3N), and only the favouring of that solid keeps this from counting. How much of it would form wasn't calculated. As the precursor lands, a ligand already lets go of much of its hold on the metal, so its binding includes that, and its first barriers aren't those of the whole molecule. Whether a search finds such a form is partly chance, and can make similar precursors' binding differ by over 2 eV. The precursor's carbon has no sink in the model's main runs, so any that stays shuts the face, and limits the growth by assumption. A lack of deposition by the precursor alone, or a window's upper end, is therefore no sign that it's stable. In the other limit, if its carbon can also become graphite with no barrier, which may be too easy, the precursor alone first goes on depositing at 125 °C in rev-vdW-DF2. Only bare C atoms and chains become graphite, so any other fragments can jam the face, and delay that by over 100 K.", "rev-vdW-DF2": 323.0, "r²SCAN+rVV10": 323.0, "optB88-vdW": 398.0, "RPBE": 698.0}, {"member": "O2", "note": "With shared crowding, 823 K. The cycles already deposit from 423 K in rev-vdW-DF2 (solid Cu3N) and 423 K in r²SCAN+rVV10 (solid CuO), and only the favouring of that solid keeps this from counting. How much of it would form wasn't calculated. With O2 or O3 alone, all 12 checked published processes of Co, Cu, Ni and W gave oxides, which can't grow in these cycles, so the growth of metallic Cu is probably false. As the precursor lands, a ligand already lets go of much of its hold on the metal, so its binding includes that, and its first barriers aren't those of the whole molecule. Whether a search finds such a form is partly chance, and can make similar precursors' binding differ by over 2 eV. The precursor's carbon has no sink in the model's main runs, so any that stays shuts the face, and limits the growth by assumption. A lack of deposition by the precursor alone, or a window's upper end, is therefore no sign that it's stable. In the other limit, if its carbon can also become graphite with no barrier, which may be too easy, the precursor alone first goes on depositing at 125 °C in rev-vdW-DF2. Only bare C atoms and chains become graphite, so any other fragments can jam the face, and delay that by over 100 K. Near or below the simulated amounts of N* and O*, DFT's layers rebuild the face or react, so their saturation is unsure, and a real face may go on reacting.", "rev-vdW-DF2": 448.0, "r²SCAN+rVV10": 548.0, "optB88-vdW": 473.0, "RPBE": 673.0}, {"member": "O2 and then H2", "note": "With shared crowding, 648 K. The cycles already deposit from 373 K in rev-vdW-DF2 (solid Cu2O), 398 K in r²SCAN+rVV10 (solid Cu3N) and 448 K in optB88-vdW (solid Cu3N), and only the favouring of that solid keeps this from counting. How much of it would form wasn't calculated. At 125 °C rev-vdW-DF2 favours solid Cu3N (which is unstable to its elements at 300 °C, and so stands for an impure film) after [Cu(Me-amd)]2, by 0.04 eV an atom; and CuO after O2, by 0.32 eV an atom; and Cu2O after H2, by 0.03 eV an atom. The model keeps such atoms on top, for another dose to remove, so a real film may be less pure, or that solid. As the precursor lands, a ligand already lets go of much of its hold on the metal, so its binding includes that, and its first barriers aren't those of the whole molecule. Whether a search finds such a form is partly chance, and can make similar precursors' binding differ by over 2 eV. The precursor's carbon has no sink in the model's main runs, so any that stays shuts the face, and limits the growth by assumption. A lack of deposition by the precursor alone, or a window's upper end, is therefore no sign that it's stable. In the other limit, if its carbon can also become graphite with no barrier, which may be too easy, the precursor alone first goes on depositing at 125 °C in rev-vdW-DF2. Only bare C atoms and chains become graphite, so any other fragments can jam the face, and delay that by over 100 K. Near or below the simulated amounts of N* and O*, DFT's layers rebuild the face or react, so their saturation is unsure, and a real face may go on reacting.", "rev-vdW-DF2": 398.0, "r²SCAN+rVV10": 498.0, "optB88-vdW": 473.0, "RPBE": 698.0}, {"member": "O2 and then NH3", "note": "With shared crowding, 473 K. The cycles already deposit from 348 K in rev-vdW-DF2 (solid Cu3N), 398 K in r²SCAN+rVV10 (solid Cu3N) and 373 K in optB88-vdW (solid Cu3N), and only the favouring of that solid keeps this from counting. How much of it would form wasn't calculated. As the precursor lands, a ligand already lets go of much of its hold on the metal, so its binding includes that, and its first barriers aren't those of the whole molecule. Whether a search finds such a form is partly chance, and can make similar precursors' binding differ by over 2 eV. The precursor's carbon has no sink in the model's main runs, so any that stays shuts the face, and limits the growth by assumption. A lack of deposition by the precursor alone, or a window's upper end, is therefore no sign that it's stable. In the other limit, if its carbon can also become graphite with no barrier, which may be too easy, the precursor alone first goes on depositing at 125 °C in rev-vdW-DF2. Only bare C atoms and chains become graphite, so any other fragments can jam the face, and delay that by over 100 K. Near or below the simulated amounts of NH* and N*, DFT's layers rebuild the face or react, so their saturation is unsure, and a real face may go on reacting.", "rev-vdW-DF2": 448.0, "r²SCAN+rVV10": 423.0, "optB88-vdW": 473.0, "RPBE": 698.0}, {"member": "O3", "note": "With shared crowding, 823 K. The cycles already deposit from 373 K in optB88-vdW (solid Cu2O), and only the favouring of that solid keeps this from counting. How much of it would form wasn't calculated. At 175 °C rev-vdW-DF2 favours solid CuO after O3, by 0.91 eV an atom. The model keeps such atoms on top, for another dose to remove, so a real film may be less pure, or that solid. With O2 or O3 alone, all 12 checked published processes of Co, Cu, Ni and W gave oxides, which can't grow in these cycles, so the growth of metallic Cu is probably false. As the precursor lands, a ligand already lets go of much of its hold on the metal, so its binding includes that, and its first barriers aren't those of the whole molecule. Whether a search finds such a form is partly chance, and can make similar precursors' binding differ by over 2 eV. The precursor's carbon has no sink in the model's main runs, so any that stays shuts the face, and limits the growth by assumption. A lack of deposition by the precursor alone, or a window's upper end, is therefore no sign that it's stable. In the other limit, if its carbon can also become graphite with no barrier, which may be too easy, the precursor alone first goes on depositing at 125 °C in rev-vdW-DF2. Only bare C atoms and chains become graphite, so any other fragments can jam the face, and delay that by over 100 K. CuO leaves as fast as its vapour pressure in the model allows at 600 to 650 °C in RPBE. That rate is an upper bound, and the pressure can be several powers of ten off, so any etching, onset or end of growth there is unsure. Near or below the simulated amounts of O*, DFT's layers rebuild the face or react, so their saturation is unsure, and a real face may go on reacting.", "rev-vdW-DF2": 448.0, "r²SCAN+rVV10": 548.0, "optB88-vdW": 398.0, "RPBE": 673.0}, {"member": "O3 and then H2", "note": "With shared crowding, 648 K. At 125 °C rev-vdW-DF2 favours solid C after [Cu(Me-amd)]2, by 2.08 eV an atom; and CuO after O3, by 0.95 eV an atom; and Cu2O after H2, by 0.03 eV an atom. The model keeps such atoms on top, for another dose to remove, so a real film may be less pure, or that solid. As the precursor lands, a ligand already lets go of much of its hold on the metal, so its binding includes that, and its first barriers aren't those of the whole molecule. Whether a search finds such a form is partly chance, and can make similar precursors' binding differ by over 2 eV. The precursor's carbon has no sink in the model's main runs, so any that stays shuts the face, and limits the growth by assumption. A lack of deposition by the precursor alone, or a window's upper end, is therefore no sign that it's stable. In the other limit, if its carbon can also become graphite with no barrier, which may be too easy, the precursor alone first goes on depositing at 125 °C in rev-vdW-DF2. Only bare C atoms and chains become graphite, so any other fragments can jam the face, and delay that by over 100 K. CuO leaves as fast as its vapour pressure in the model allows at 600 to 650 °C in RPBE. That rate is an upper bound, and the pressure can be several powers of ten off, so any etching, onset or end of growth there is unsure. Near or below the simulated amounts of O*, DFT's layers rebuild the face or react, so their saturation is unsure, and a real face may go on reacting.", "rev-vdW-DF2": 373.0, "r²SCAN+rVV10": 348.0, "optB88-vdW": 373.0, "RPBE": 698.0}, {"member": "Si2H6", "note": "None up to 923 K in rev-vdW-DF2, r²SCAN+rVV10, optB88-vdW and RPBE. The cycles already deposit from 398 K in rev-vdW-DF2 (solid Si), 348 K in r²SCAN+rVV10 (solid Si), 373 K in optB88-vdW (solid Si) and 698 K in RPBE (solid Si), and only the favouring of that solid keeps this from counting. How much of it would form wasn't calculated. As the precursor lands, a ligand already lets go of much of its hold on the metal, so its binding includes that, and its first barriers aren't those of the whole molecule. Whether a search finds such a form is partly chance, and can make similar precursors' binding differ by over 2 eV. The precursor's carbon has no sink in the model's main runs, so any that stays shuts the face, and limits the growth by assumption. A lack of deposition by the precursor alone, or a window's upper end, is therefore no sign that it's stable. In the other limit, if its carbon can also become graphite with no barrier, which may be too easy, the precursor alone first goes on depositing at 125 °C in rev-vdW-DF2. Only bare C atoms and chains become graphite, so any other fragments can jam the face, and delay that by over 100 K."}, {"member": "SiH(CH3)3", "note": "None up to 923 K in RPBE. With shared crowding, 398 K. The cycles already deposit from 698 K in RPBE (solid Cu15Si4), and only the favouring of that solid keeps this from counting. How much of it would form wasn't calculated. As the precursor lands, a ligand already lets go of much of its hold on the metal, so its binding includes that, and its first barriers aren't those of the whole molecule. Whether a search finds such a form is partly chance, and can make similar precursors' binding differ by over 2 eV. The precursor's carbon has no sink in the model's main runs, so any that stays shuts the face, and limits the growth by assumption. A lack of deposition by the precursor alone, or a window's upper end, is therefore no sign that it's stable. In the other limit, if its carbon can also become graphite with no barrier, which may be too easy, the precursor alone first goes on depositing at 125 °C in rev-vdW-DF2. Only bare C atoms and chains become graphite, so any other fragments can jam the face, and delay that by over 100 K.", "rev-vdW-DF2": 373.0, "r²SCAN+rVV10": 348.0, "optB88-vdW": 373.0}, {"member": "SiH4", "note": "None up to 923 K in rev-vdW-DF2, r²SCAN+rVV10, optB88-vdW and RPBE. The cycles already deposit from 398 K in rev-vdW-DF2 (solid Si), 348 K in r²SCAN+rVV10 (solid Si), 373 K in optB88-vdW (solid Si) and 698 K in RPBE (solid Si), and only the favouring of that solid keeps this from counting. How much of it would form wasn't calculated. As the precursor lands, a ligand already lets go of much of its hold on the metal, so its binding includes that, and its first barriers aren't those of the whole molecule. Whether a search finds such a form is partly chance, and can make similar precursors' binding differ by over 2 eV. The precursor's carbon has no sink in the model's main runs, so any that stays shuts the face, and limits the growth by assumption. A lack of deposition by the precursor alone, or a window's upper end, is therefore no sign that it's stable. In the other limit, if its carbon can also become graphite with no barrier, which may be too easy, the precursor alone first goes on depositing at 125 °C in rev-vdW-DF2. Only bare C atoms and chains become graphite, so any other fragments can jam the face, and delay that by over 100 K."}, {"member": "Zn(C2H5)2", "note": "Perhaps lower in rev-vdW-DF2, r²SCAN+rVV10 and optB88-vdW. At 100 °C rev-vdW-DF2 favours solid Cu5Zn8 after Zn(C2H5)2, by 0.09 eV an atom. The model keeps such atoms on top, for another dose to remove, so a real film may be less pure, or that solid. As the precursor lands, a ligand already lets go of much of its hold on the metal, so its binding includes that, and its first barriers aren't those of the whole molecule. Whether a search finds such a form is partly chance, and can make similar precursors' binding differ by over 2 eV. The precursor's carbon has no sink in the model's main runs, so any that stays shuts the face, and limits the growth by assumption. A lack of deposition by the precursor alone, or a window's upper end, is therefore no sign that it's stable. In the other limit, if its carbon can also become graphite with no barrier, which may be too easy, the precursor alone first goes on depositing at 125 °C in rev-vdW-DF2. Only bare C atoms and chains become graphite, so any other fragments can jam the face, and delay that by over 100 K. Zn leaves as fast as its vapour pressure in the model allows at 100 °C in rev-vdW-DF2; 200 to 650 °C in r²SCAN+rVV10. That rate is an upper bound, and the pressure can be several powers of ten off, so any etching, onset or end of growth there is unsure.", "rev-vdW-DF2": 323.0, "r²SCAN+rVV10": 323.0, "optB88-vdW": 323.0, "RPBE": 698.0}, {"member": "chd", "note": "Perhaps lower in rev-vdW-DF2 and r²SCAN+rVV10. With shared crowding, 348 K. As the precursor lands, a ligand already lets go of much of its hold on the metal, so its binding includes that, and its first barriers aren't those of the whole molecule. Whether a search finds such a form is partly chance, and can make similar precursors' binding differ by over 2 eV. The precursor's carbon has no sink in the model's main runs, so any that stays shuts the face, and limits the growth by assumption. A lack of deposition by the precursor alone, or a window's upper end, is therefore no sign that it's stable. In the other limit, if its carbon can also become graphite with no barrier, which may be too easy, the precursor alone first goes on depositing at 125 °C in rev-vdW-DF2. Only bare C atoms and chains become graphite, so any other fragments can jam the face, and delay that by over 100 K. Growth counts as self-limited at 125 °C in optB88-vdW, though it's unlimited at a lower temperature. Only thresholds tell the two apart, so it may still rise in step with the dose.", "rev-vdW-DF2": 323.0, "r²SCAN+rVV10": 323.0, "optB88-vdW": 373.0, "RPBE": 698.0}], "agreement": {"all methods but RPBE": {"on_each_member's_sign": {"disagree": 0}, "on_each_pair's_order": {"agree": 85, "disagree": 20, "too_close_to_tell": 195}}, "all methods": {"on_each_member's_sign": {"disagree": 0}, "on_each_pair's_order": {"agree": 20, "disagree": 34, "too_close_to_tell": 246}}, "r²SCAN+rVV10 against rev-vdW-DF2": {"on_each_member's_sign": {"disagree": 0}, "on_each_pair's_order": {"agree": 102, "disagree": 10, "too_close_to_tell": 188}, "mean_difference": -1.0, "mean_absolute_difference_as_percent_of_the_mean_size": 12.2, "mean_absolute_difference_in_changes_between_members_as_percent_of_their_mean_size": 113.0}, "optB88-vdW against rev-vdW-DF2": {"on_each_member's_sign": {"disagree": 0}, "on_each_pair's_order": {"agree": 144, "disagree": 6, "too_close_to_tell": 150}, "mean_difference": 21.0, "mean_absolute_difference_as_percent_of_the_mean_size": 8.6, "mean_absolute_difference_in_changes_between_members_as_percent_of_their_mean_size": 73.3}, "RPBE against rev-vdW-DF2": {"on_each_member's_sign": {"agree": 21, "disagree": 0}, "on_each_pair's_order": {"agree": 0, "disagree": 14, "too_close_to_tell": 196}, "mean_difference": 313.0, "mean_absolute_difference_as_percent_of_the_mean_size": 79.9, "mean_absolute_difference_in_changes_between_members_as_percent_of_their_mean_size": 137.3}}}, {"quantity": "the width of the film's window of self-limited growth up to 400 °C, in K (25 for each temperature in it)", "methods_and_checks": ["Our own mean-field simulations of thermal ALD on one face of the film, every 25 °C from 50 to 650 °C, with rate constants from plane-wave DFT: rev-vdW-DF2's structures and vibrations, and each functional's single points. Doses are 10 Pa of the precursor for 2 s and 100 Pa of each co-reactant for 10 s. optB88-vdW is close kin to rev-vdW-DF2, and RPBE has no dispersion, which can give a molecule a false barrier to landing. The model has only the film's own surface and buries free carbon only where a quantity says so, so it can miss the decomposition that ends a real window. It assumes that by-products never return, so that an uphill cycle can run, that a dose of Si or B limits itself, and that just one layer of a compound film can react in a cycle, and mixes freely. It also assumes that H and a co-reactant's own species don't crowd the precursor's, though in DFT's layers they do. Many windows rest on that, so a note gives rev-vdW-DF2's value with shared crowding where it differs. Each cycle has its own list of steps, whose choice can change a carbon-bearing precursor's growth hundreds of times, and decide whether there is any. A full layer can jam, since a step's products need their whole size in it, which can give a false lack of growth. Growth can be very sensitive to those sizes: making one residue 7% smaller cut one cycle's a hundredfold, and giving fragments that differ only in H their own sizes, in place of one, moved some onsets by over 200 K, in several functionals alike. Growth counts as the film's where it's near its composition, the precursor doesn't go on depositing with its residues, and no one foreign solid stays favoured, with over one atom a nm² of its foreign elements on the face, through all the doses (in unlimited growth, the precursor's) of the last cycle, or of most of the last ones where they swing. One usually is after some dose, so a real film may be impure. Growth doesn't count as self-limited where a longer dose of the precursor, or of a co-reactant with Al or Zn, was found to raise the deposit steeply, to several layers. All four functionals put every checked deposition from a halide, a carbonyl or RuO4 too far uphill, by about half of its enthalpy's mean size, so a lack of growth, or etching, may be false even where they agree. This model missed our pass mark against published processes (70% of each outcome right, and temperatures within 50 K, better than guessing their median and 75% in order). So did an earlier version, whose cases guided its changes. It ran at its own doses, on flat faces, and is fitted to no case, but wasn't built blind to any. Growth counted, self-limited or not, at any temperature that the paper tried, unless one foreign solid stayed favoured. The figures are rev-vdW-DF2's. Its new cases are too few for a pass. Of 6 processes that grew the metal, it grew it in 3, but all of those are just old cases with one more dose. In 6 that grew an oxide or a nitride, it grew no metal, but nothing else either. For 7 precursors, its temperatures of decomposition were a mean 219 K from the published ones (42% of the absolute temperature; +162 K with its sign), or 120 K (23%; +40 K) if their carbon can become graphite, against 85 K for guessing their median. Many of the published ones are only upper bounds, and one is disputed. On the old cases, which are no test of the changes, it grew the metal in 19 of the 24 that did (RPBE in 4, and rev-vdW-DF2 in 2 if every adsorbate crowds every other), and wrongly in 3 of the 11 that didn't. It was off by 78 K (16%; +58 K) in 18 lowest reported temperatures of growth, against 47 K for guessing, and by 267 K (50%; +255 K) in 8 of decomposition, or 126 K (24%; +37 K) with graphite, against 86 K. Temperatures outside 50 to 650 °C count as those ends, and without graphite 9 of the 15 precursors didn't decompose below 650 °C. Most of the processes that grew the metal burn the ligands of Ru, Rh or Ir, and none confirms the model's growth from a chloride, or of a silicide or an aluminide. The model also missed our pass mark on published processes for Co, Cu, Ni, Pt, W and four nitrides, with no silicide or aluminide among them. They were listed beforehand, but the model was then changed after runs on closely related cycles, and a few weren't calculated. In rev-vdW-DF2 it grew the metal in 13 of 15 that did (7 if every adsorbate crowds every other, and 4 in RPBE), though two of those were only a Cu precursor's own decomposition. The count stayed at 13 until more of nitrogen's steps were added, which made it 14, but that came after these results had been seen, so the gain is no test. It grew the metal in just 2 of 12 more that had been set aside as poorer tests. It grew a conducting nitride in 2 of 10 that did, and only from 450 °C. Of 28 that gave an oxide, another nitride or nothing, it wrongly grew the conductor in 11 (4 with that crowding), and nothing in 14. With O₂ or O₃ as the only co-reactant, all 12 processes of Co, Cu, Ni and W really gave oxides, but it gave the metal in 7. It was off by a mean 122 K (23% of the absolute temperature; +89 K with its sign) in 11 lowest reported temperatures of growth, most of all on the nitrides, against 79 K for guessing their median. In 11 temperatures of decomposition, many only bounds and none on Cu or Ni, it was off by 264 K (51%; +264 K), or 135 K (26%; +84 K) with graphite, against 66 K. Those figures count as 650 °C the 2 that didn't grow below that, and the 7 that didn't decompose (1 with graphite)."], "members": [{"member": "(CH3)2NNH2", "note": "As the precursor lands, a ligand already lets go of much of its hold on the metal, so its binding includes that, and its first barriers aren't those of the whole molecule. Whether a search finds such a form is partly chance, and can make similar precursors' binding differ by over 2 eV. The precursor's carbon has no sink in the model's main runs, so any that stays shuts the face, and limits the growth by assumption. A lack of deposition by the precursor alone, or a window's upper end, is therefore no sign that it's stable. In the other limit, if its carbon can also become graphite with no barrier, which may be too easy, the precursor alone first goes on depositing at 125 °C in rev-vdW-DF2. Only bare C atoms and chains become graphite, so any other fragments can jam the face, and delay that by over 100 K. Growth counts as self-limited at 100 °C in rev-vdW-DF2; 125 °C in optB88-vdW, though it's unlimited at a lower temperature. Only thresholds tell the two apart, so it may still rise in step with the dose. Near or below the simulated amounts of NH* and N*, DFT's layers rebuild the face or react, so their saturation is unsure, and a real face may go on reacting.", "rev-vdW-DF2": 0.0, "r²SCAN+rVV10": 0.0, "optB88-vdW": 0.0, "RPBE": 0.0}, {"member": "(CH3)3CNH2", "note": "As the precursor lands, a ligand already lets go of much of its hold on the metal, so its binding includes that, and its first barriers aren't those of the whole molecule. Whether a search finds such a form is partly chance, and can make similar precursors' binding differ by over 2 eV. The precursor's carbon has no sink in the model's main runs, so any that stays shuts the face, and limits the growth by assumption. A lack of deposition by the precursor alone, or a window's upper end, is therefore no sign that it's stable. In the other limit, if its carbon can also become graphite with no barrier, which may be too easy, the precursor alone first goes on depositing at 125 °C in rev-vdW-DF2. Only bare C atoms and chains become graphite, so any other fragments can jam the face, and delay that by over 100 K.", "rev-vdW-DF2": 0.0, "r²SCAN+rVV10": 0.0, "optB88-vdW": 0.0, "RPBE": 0.0}, {"member": "Al(CH3)3", "note": "With shared crowding, 25 K. As the precursor lands, a ligand already lets go of much of its hold on the metal, so its binding includes that, and its first barriers aren't those of the whole molecule. Whether a search finds such a form is partly chance, and can make similar precursors' binding differ by over 2 eV. The precursor's carbon has no sink in the model's main runs, so any that stays shuts the face, and limits the growth by assumption. A lack of deposition by the precursor alone, or a window's upper end, is therefore no sign that it's stable. In the other limit, if its carbon can also become graphite with no barrier, which may be too easy, the precursor alone first goes on depositing at 125 °C in rev-vdW-DF2. Only bare C atoms and chains become graphite, so any other fragments can jam the face, and delay that by over 100 K.", "rev-vdW-DF2": 0.0, "RPBE": 0.0}, {"member": "AlH3(N(CH3)3)", "note": "As the precursor lands, a ligand already lets go of much of its hold on the metal, so its binding includes that, and its first barriers aren't those of the whole molecule. Whether a search finds such a form is partly chance, and can make similar precursors' binding differ by over 2 eV. The precursor's carbon has no sink in the model's main runs, so any that stays shuts the face, and limits the growth by assumption. A lack of deposition by the precursor alone, or a window's upper end, is therefore no sign that it's stable. In the other limit, if its carbon can also become graphite with no barrier, which may be too easy, the precursor alone first goes on depositing at 125 °C in rev-vdW-DF2. Only bare C atoms and chains become graphite, so any other fragments can jam the face, and delay that by over 100 K.", "rev-vdW-DF2": 0.0, "r²SCAN+rVV10": 0.0, "optB88-vdW": 0.0, "RPBE": 0.0}, {"member": "B2H6", "note": "With shared crowding, 100 K. At 100 °C rev-vdW-DF2 favours solid B after B2H6, by 0.48 eV an atom. The model keeps such atoms on top, for another dose to remove, so a real film may be less pure, or that solid. As the precursor lands, a ligand already lets go of much of its hold on the metal, so its binding includes that, and its first barriers aren't those of the whole molecule. Whether a search finds such a form is partly chance, and can make similar precursors' binding differ by over 2 eV. The precursor's carbon has no sink in the model's main runs, so any that stays shuts the face, and limits the growth by assumption. A lack of deposition by the precursor alone, or a window's upper end, is therefore no sign that it's stable. In the other limit, if its carbon can also become graphite with no barrier, which may be too easy, the precursor alone first goes on depositing at 125 °C in rev-vdW-DF2. Only bare C atoms and chains become graphite, so any other fragments can jam the face, and delay that by over 100 K.", "optB88-vdW": 100.0, "RPBE": 0.0}, {"member": "CH3CH(CH3)OH", "note": "As the precursor lands, a ligand already lets go of much of its hold on the metal, so its binding includes that, and its first barriers aren't those of the whole molecule. Whether a search finds such a form is partly chance, and can make similar precursors' binding differ by over 2 eV. The precursor's carbon has no sink in the model's main runs, so any that stays shuts the face, and limits the growth by assumption. A lack of deposition by the precursor alone, or a window's upper end, is therefore no sign that it's stable. In the other limit, if its carbon can also become graphite with no barrier, which may be too easy, the precursor alone first goes on depositing at 125 °C in rev-vdW-DF2. Only bare C atoms and chains become graphite, so any other fragments can jam the face, and delay that by over 100 K.", "rev-vdW-DF2": 0.0, "r²SCAN+rVV10": 0.0, "optB88-vdW": 0.0, "RPBE": 0.0}, {"member": "CH3CH2I and then H2", "note": "With shared crowding, 0 K. As the precursor lands, a ligand already lets go of much of its hold on the metal, so its binding includes that, and its first barriers aren't those of the whole molecule. Whether a search finds such a form is partly chance, and can make similar precursors' binding differ by over 2 eV. The precursor's carbon has no sink in the model's main runs, so any that stays shuts the face, and limits the growth by assumption. A lack of deposition by the precursor alone, or a window's upper end, is therefore no sign that it's stable. In the other limit, if its carbon can also become graphite with no barrier, which may be too easy, the precursor alone first goes on depositing at 125 °C in rev-vdW-DF2. Only bare C atoms and chains become graphite, so any other fragments can jam the face, and delay that by over 100 K. Up to 400 °C the film is etched as CuI in only some functionals (375 to 400 °C in RPBE), so that may be their error. At 375 °C that gas's vapour pressure is about 1e-5 Pa in rev-vdW-DF2, 1e-8 Pa in r²SCAN+rVV10, 1e-5 Pa in optB88-vdW and 1e2 Pa in RPBE.", "optB88-vdW": 0.0, "RPBE": 0.0}, {"member": "CH3CH2OH", "note": "With shared crowding, 100 K. As the precursor lands, a ligand already lets go of much of its hold on the metal, so its binding includes that, and its first barriers aren't those of the whole molecule. Whether a search finds such a form is partly chance, and can make similar precursors' binding differ by over 2 eV. The precursor's carbon has no sink in the model's main runs, so any that stays shuts the face, and limits the growth by assumption. A lack of deposition by the precursor alone, or a window's upper end, is therefore no sign that it's stable. In the other limit, if its carbon can also become graphite with no barrier, which may be too easy, the precursor alone first goes on depositing at 125 °C in rev-vdW-DF2. Only bare C atoms and chains become graphite, so any other fragments can jam the face, and delay that by over 100 K.", "optB88-vdW": 100.0, "RPBE": 0.0}, {"member": "H2", "note": "As the precursor lands, a ligand already lets go of much of its hold on the metal, so its binding includes that, and its first barriers aren't those of the whole molecule. Whether a search finds such a form is partly chance, and can make similar precursors' binding differ by over 2 eV. The precursor's carbon has no sink in the model's main runs, so any that stays shuts the face, and limits the growth by assumption. A lack of deposition by the precursor alone, or a window's upper end, is therefore no sign that it's stable. In the other limit, if its carbon can also become graphite with no barrier, which may be too easy, the precursor alone first goes on depositing at 125 °C in rev-vdW-DF2. Only bare C atoms and chains become graphite, so any other fragments can jam the face, and delay that by over 100 K.", "optB88-vdW": 0.0, "RPBE": 0.0}, {"member": "H2O", "note": "As the precursor lands, a ligand already lets go of much of its hold on the metal, so its binding includes that, and its first barriers aren't those of the whole molecule. Whether a search finds such a form is partly chance, and can make similar precursors' binding differ by over 2 eV. The precursor's carbon has no sink in the model's main runs, so any that stays shuts the face, and limits the growth by assumption. A lack of deposition by the precursor alone, or a window's upper end, is therefore no sign that it's stable. In the other limit, if its carbon can also become graphite with no barrier, which may be too easy, the precursor alone first goes on depositing at 125 °C in rev-vdW-DF2. Only bare C atoms and chains become graphite, so any other fragments can jam the face, and delay that by over 100 K.", "rev-vdW-DF2": 0.0, "r²SCAN+rVV10": 0.0, "optB88-vdW": 0.0, "RPBE": 0.0}, {"member": "H2O2", "note": "As the precursor lands, a ligand already lets go of much of its hold on the metal, so its binding includes that, and its first barriers aren't those of the whole molecule. Whether a search finds such a form is partly chance, and can make similar precursors' binding differ by over 2 eV. The precursor's carbon has no sink in the model's main runs, so any that stays shuts the face, and limits the growth by assumption. A lack of deposition by the precursor alone, or a window's upper end, is therefore no sign that it's stable. In the other limit, if its carbon can also become graphite with no barrier, which may be too easy, the precursor alone first goes on depositing at 125 °C in rev-vdW-DF2. Only bare C atoms and chains become graphite, so any other fragments can jam the face, and delay that by over 100 K. Near or below the simulated amounts of N* and O*, DFT's layers rebuild the face or react, so their saturation is unsure, and a real face may go on reacting.", "rev-vdW-DF2": 0.0, "r²SCAN+rVV10": 0.0, "optB88-vdW": 0.0, "RPBE": 0.0}, {"member": "HCHO", "note": "As the precursor lands, a ligand already lets go of much of its hold on the metal, so its binding includes that, and its first barriers aren't those of the whole molecule. Whether a search finds such a form is partly chance, and can make similar precursors' binding differ by over 2 eV. The precursor's carbon has no sink in the model's main runs, so any that stays shuts the face, and limits the growth by assumption. A lack of deposition by the precursor alone, or a window's upper end, is therefore no sign that it's stable. In the other limit, if its carbon can also become graphite with no barrier, which may be too easy, the precursor alone first goes on depositing at 125 °C in rev-vdW-DF2. Only bare C atoms and chains become graphite, so any other fragments can jam the face, and delay that by over 100 K.", "rev-vdW-DF2": 0.0, "r²SCAN+rVV10": 0.0, "optB88-vdW": 0.0, "RPBE": 0.0}, {"member": "HCOOH", "note": "With shared crowding, 100 K. As the precursor lands, a ligand already lets go of much of its hold on the metal, so its binding includes that, and its first barriers aren't those of the whole molecule. Whether a search finds such a form is partly chance, and can make similar precursors' binding differ by over 2 eV. The precursor's carbon has no sink in the model's main runs, so any that stays shuts the face, and limits the growth by assumption. A lack of deposition by the precursor alone, or a window's upper end, is therefore no sign that it's stable. In the other limit, if its carbon can also become graphite with no barrier, which may be too easy, the precursor alone first goes on depositing at 125 °C in rev-vdW-DF2. Only bare C atoms and chains become graphite, so any other fragments can jam the face, and delay that by over 100 K.", "optB88-vdW": 100.0, "RPBE": 0.0}, {"member": "HI and then H2", "note": "With shared crowding, 0 K. As the precursor lands, a ligand already lets go of much of its hold on the metal, so its binding includes that, and its first barriers aren't those of the whole molecule. Whether a search finds such a form is partly chance, and can make similar precursors' binding differ by over 2 eV. The precursor's carbon has no sink in the model's main runs, so any that stays shuts the face, and limits the growth by assumption. A lack of deposition by the precursor alone, or a window's upper end, is therefore no sign that it's stable. In the other limit, if its carbon can also become graphite with no barrier, which may be too easy, the precursor alone first goes on depositing at 125 °C in rev-vdW-DF2. Only bare C atoms and chains become graphite, so any other fragments can jam the face, and delay that by over 100 K. Up to 400 °C the film is etched as CuI in only some functionals (250 to 400 °C in RPBE), so that may be their error. At 250 °C that gas's vapour pressure is about 1e-9 Pa in rev-vdW-DF2, 1e-13 Pa in r²SCAN+rVV10, 1e-9 Pa in optB88-vdW and 1e-1 Pa in RPBE.", "r²SCAN+rVV10": 0.0, "RPBE": 0.0}, {"member": "N2H4", "note": "As the precursor lands, a ligand already lets go of much of its hold on the metal, so its binding includes that, and its first barriers aren't those of the whole molecule. Whether a search finds such a form is partly chance, and can make similar precursors' binding differ by over 2 eV. The precursor's carbon has no sink in the model's main runs, so any that stays shuts the face, and limits the growth by assumption. A lack of deposition by the precursor alone, or a window's upper end, is therefore no sign that it's stable. In the other limit, if its carbon can also become graphite with no barrier, which may be too easy, the precursor alone first goes on depositing at 125 °C in rev-vdW-DF2. Only bare C atoms and chains become graphite, so any other fragments can jam the face, and delay that by over 100 K. Near or below the simulated amounts of N*, DFT's layers rebuild the face or react, so their saturation is unsure, and a real face may go on reacting.", "rev-vdW-DF2": 0.0, "r²SCAN+rVV10": 0.0, "optB88-vdW": 0.0, "RPBE": 0.0}, {"member": "N2O", "note": "As the precursor lands, a ligand already lets go of much of its hold on the metal, so its binding includes that, and its first barriers aren't those of the whole molecule. Whether a search finds such a form is partly chance, and can make similar precursors' binding differ by over 2 eV. The precursor's carbon has no sink in the model's main runs, so any that stays shuts the face, and limits the growth by assumption. A lack of deposition by the precursor alone, or a window's upper end, is therefore no sign that it's stable. In the other limit, if its carbon can also become graphite with no barrier, which may be too easy, the precursor alone first goes on depositing at 125 °C in rev-vdW-DF2. Only bare C atoms and chains become graphite, so any other fragments can jam the face, and delay that by over 100 K. Near or below the simulated amounts of N* and O*, DFT's layers rebuild the face or react, so their saturation is unsure, and a real face may go on reacting.", "rev-vdW-DF2": 0.0, "r²SCAN+rVV10": 0.0, "optB88-vdW": 0.0, "RPBE": 0.0}, {"member": "NH3", "note": "As the precursor lands, a ligand already lets go of much of its hold on the metal, so its binding includes that, and its first barriers aren't those of the whole molecule. Whether a search finds such a form is partly chance, and can make similar precursors' binding differ by over 2 eV. The precursor's carbon has no sink in the model's main runs, so any that stays shuts the face, and limits the growth by assumption. A lack of deposition by the precursor alone, or a window's upper end, is therefore no sign that it's stable. In the other limit, if its carbon can also become graphite with no barrier, which may be too easy, the precursor alone first goes on depositing at 125 °C in rev-vdW-DF2. Only bare C atoms and chains become graphite, so any other fragments can jam the face, and delay that by over 100 K.", "rev-vdW-DF2": 0.0, "r²SCAN+rVV10": 0.0, "optB88-vdW": 0.0, "RPBE": 0.0}, {"member": "NH3 and then H2", "note": "As the precursor lands, a ligand already lets go of much of its hold on the metal, so its binding includes that, and its first barriers aren't those of the whole molecule. Whether a search finds such a form is partly chance, and can make similar precursors' binding differ by over 2 eV. The precursor's carbon has no sink in the model's main runs, so any that stays shuts the face, and limits the growth by assumption. A lack of deposition by the precursor alone, or a window's upper end, is therefore no sign that it's stable. In the other limit, if its carbon can also become graphite with no barrier, which may be too easy, the precursor alone first goes on depositing at 125 °C in rev-vdW-DF2. Only bare C atoms and chains become graphite, so any other fragments can jam the face, and delay that by over 100 K.", "optB88-vdW": 0.0, "RPBE": 0.0}, {"member": "O2", "note": "With O2 or O3 alone, all 12 checked published processes of Co, Cu, Ni and W gave oxides, which can't grow in these cycles, so the growth of metallic Cu is probably false. As the precursor lands, a ligand already lets go of much of its hold on the metal, so its binding includes that, and its first barriers aren't those of the whole molecule. Whether a search finds such a form is partly chance, and can make similar precursors' binding differ by over 2 eV. The precursor's carbon has no sink in the model's main runs, so any that stays shuts the face, and limits the growth by assumption. A lack of deposition by the precursor alone, or a window's upper end, is therefore no sign that it's stable. In the other limit, if its carbon can also become graphite with no barrier, which may be too easy, the precursor alone first goes on depositing at 125 °C in rev-vdW-DF2. Only bare C atoms and chains become graphite, so any other fragments can jam the face, and delay that by over 100 K. Near or below the simulated amounts of N* and O*, DFT's layers rebuild the face or react, so their saturation is unsure, and a real face may go on reacting.", "rev-vdW-DF2": 0.0, "r²SCAN+rVV10": 0.0, "optB88-vdW": 0.0, "RPBE": 0.0}, {"member": "O2 and then H2", "note": "With shared crowding, 0 K. At 125 °C rev-vdW-DF2 favours solid Cu3N (which is unstable to its elements at 300 °C, and so stands for an impure film) after [Cu(Me-amd)]2, by 0.04 eV an atom; and CuO after O2, by 0.32 eV an atom; and Cu2O after H2, by 0.03 eV an atom. The model keeps such atoms on top, for another dose to remove, so a real film may be less pure, or that solid. As the precursor lands, a ligand already lets go of much of its hold on the metal, so its binding includes that, and its first barriers aren't those of the whole molecule. Whether a search finds such a form is partly chance, and can make similar precursors' binding differ by over 2 eV. The precursor's carbon has no sink in the model's main runs, so any that stays shuts the face, and limits the growth by assumption. A lack of deposition by the precursor alone, or a window's upper end, is therefore no sign that it's stable. In the other limit, if its carbon can also become graphite with no barrier, which may be too easy, the precursor alone first goes on depositing at 125 °C in rev-vdW-DF2. Only bare C atoms and chains become graphite, so any other fragments can jam the face, and delay that by over 100 K. Near or below the simulated amounts of N* and O*, DFT's layers rebuild the face or react, so their saturation is unsure, and a real face may go on reacting.", "r²SCAN+rVV10": 0.0, "optB88-vdW": 0.0, "RPBE": 0.0}, {"member": "O2 and then NH3", "note": "As the precursor lands, a ligand already lets go of much of its hold on the metal, so its binding includes that, and its first barriers aren't those of the whole molecule. Whether a search finds such a form is partly chance, and can make similar precursors' binding differ by over 2 eV. The precursor's carbon has no sink in the model's main runs, so any that stays shuts the face, and limits the growth by assumption. A lack of deposition by the precursor alone, or a window's upper end, is therefore no sign that it's stable. In the other limit, if its carbon can also become graphite with no barrier, which may be too easy, the precursor alone first goes on depositing at 125 °C in rev-vdW-DF2. Only bare C atoms and chains become graphite, so any other fragments can jam the face, and delay that by over 100 K. Near or below the simulated amounts of NH* and N*, DFT's layers rebuild the face or react, so their saturation is unsure, and a real face may go on reacting.", "rev-vdW-DF2": 0.0, "r²SCAN+rVV10": 0.0, "optB88-vdW": 0.0, "RPBE": 0.0}, {"member": "O3", "note": "With O2 or O3 alone, all 12 checked published processes of Co, Cu, Ni and W gave oxides, which can't grow in these cycles, so the growth of metallic Cu is probably false. As the precursor lands, a ligand already lets go of much of its hold on the metal, so its binding includes that, and its first barriers aren't those of the whole molecule. Whether a search finds such a form is partly chance, and can make similar precursors' binding differ by over 2 eV. The precursor's carbon has no sink in the model's main runs, so any that stays shuts the face, and limits the growth by assumption. A lack of deposition by the precursor alone, or a window's upper end, is therefore no sign that it's stable. In the other limit, if its carbon can also become graphite with no barrier, which may be too easy, the precursor alone first goes on depositing at 125 °C in rev-vdW-DF2. Only bare C atoms and chains become graphite, so any other fragments can jam the face, and delay that by over 100 K. CuO leaves as fast as its vapour pressure in the model allows at 600 to 650 °C in RPBE. That rate is an upper bound, and the pressure can be several powers of ten off, so any etching, onset or end of growth there is unsure. Near or below the simulated amounts of O*, DFT's layers rebuild the face or react, so their saturation is unsure, and a real face may go on reacting.", "rev-vdW-DF2": 0.0, "r²SCAN+rVV10": 0.0, "RPBE": 0.0}, {"member": "O3 and then H2", "note": "With shared crowding, 0 K. At 125 °C rev-vdW-DF2 favours solid C after [Cu(Me-amd)]2, by 2.08 eV an atom; and CuO after O3, by 0.95 eV an atom; and Cu2O after H2, by 0.03 eV an atom. The model keeps such atoms on top, for another dose to remove, so a real film may be less pure, or that solid. As the precursor lands, a ligand already lets go of much of its hold on the metal, so its binding includes that, and its first barriers aren't those of the whole molecule. Whether a search finds such a form is partly chance, and can make similar precursors' binding differ by over 2 eV. The precursor's carbon has no sink in the model's main runs, so any that stays shuts the face, and limits the growth by assumption. A lack of deposition by the precursor alone, or a window's upper end, is therefore no sign that it's stable. In the other limit, if its carbon can also become graphite with no barrier, which may be too easy, the precursor alone first goes on depositing at 125 °C in rev-vdW-DF2. Only bare C atoms and chains become graphite, so any other fragments can jam the face, and delay that by over 100 K. CuO leaves as fast as its vapour pressure in the model allows at 600 to 650 °C in RPBE. That rate is an upper bound, and the pressure can be several powers of ten off, so any etching, onset or end of growth there is unsure. Near or below the simulated amounts of O*, DFT's layers rebuild the face or react, so their saturation is unsure, and a real face may go on reacting.", "RPBE": 0.0}, {"member": "Si2H6", "note": "As the precursor lands, a ligand already lets go of much of its hold on the metal, so its binding includes that, and its first barriers aren't those of the whole molecule. Whether a search finds such a form is partly chance, and can make similar precursors' binding differ by over 2 eV. The precursor's carbon has no sink in the model's main runs, so any that stays shuts the face, and limits the growth by assumption. A lack of deposition by the precursor alone, or a window's upper end, is therefore no sign that it's stable. In the other limit, if its carbon can also become graphite with no barrier, which may be too easy, the precursor alone first goes on depositing at 125 °C in rev-vdW-DF2. Only bare C atoms and chains become graphite, so any other fragments can jam the face, and delay that by over 100 K.", "rev-vdW-DF2": 0.0, "r²SCAN+rVV10": 0.0, "optB88-vdW": 0.0, "RPBE": 0.0}, {"member": "SiH(CH3)3", "note": "As the precursor lands, a ligand already lets go of much of its hold on the metal, so its binding includes that, and its first barriers aren't those of the whole molecule. Whether a search finds such a form is partly chance, and can make similar precursors' binding differ by over 2 eV. The precursor's carbon has no sink in the model's main runs, so any that stays shuts the face, and limits the growth by assumption. A lack of deposition by the precursor alone, or a window's upper end, is therefore no sign that it's stable. In the other limit, if its carbon can also become graphite with no barrier, which may be too easy, the precursor alone first goes on depositing at 125 °C in rev-vdW-DF2. Only bare C atoms and chains become graphite, so any other fragments can jam the face, and delay that by over 100 K.", "rev-vdW-DF2": 0.0, "r²SCAN+rVV10": 0.0, "optB88-vdW": 0.0, "RPBE": 0.0}, {"member": "SiH4", "note": "As the precursor lands, a ligand already lets go of much of its hold on the metal, so its binding includes that, and its first barriers aren't those of the whole molecule. Whether a search finds such a form is partly chance, and can make similar precursors' binding differ by over 2 eV. The precursor's carbon has no sink in the model's main runs, so any that stays shuts the face, and limits the growth by assumption. A lack of deposition by the precursor alone, or a window's upper end, is therefore no sign that it's stable. In the other limit, if its carbon can also become graphite with no barrier, which may be too easy, the precursor alone first goes on depositing at 125 °C in rev-vdW-DF2. Only bare C atoms and chains become graphite, so any other fragments can jam the face, and delay that by over 100 K.", "rev-vdW-DF2": 0.0, "r²SCAN+rVV10": 0.0, "optB88-vdW": 0.0, "RPBE": 0.0}, {"member": "Zn(C2H5)2", "note": "With shared crowding, 25 K. At 100 °C rev-vdW-DF2 favours solid Cu5Zn8 after Zn(C2H5)2, by 0.09 eV an atom. The model keeps such atoms on top, for another dose to remove, so a real film may be less pure, or that solid. As the precursor lands, a ligand already lets go of much of its hold on the metal, so its binding includes that, and its first barriers aren't those of the whole molecule. Whether a search finds such a form is partly chance, and can make similar precursors' binding differ by over 2 eV. The precursor's carbon has no sink in the model's main runs, so any that stays shuts the face, and limits the growth by assumption. A lack of deposition by the precursor alone, or a window's upper end, is therefore no sign that it's stable. In the other limit, if its carbon can also become graphite with no barrier, which may be too easy, the precursor alone first goes on depositing at 125 °C in rev-vdW-DF2. Only bare C atoms and chains become graphite, so any other fragments can jam the face, and delay that by over 100 K. Zn leaves as fast as its vapour pressure in the model allows at 100 °C in rev-vdW-DF2; 200 to 650 °C in r²SCAN+rVV10. That rate is an upper bound, and the pressure can be several powers of ten off, so any etching, onset or end of growth there is unsure.", "optB88-vdW": 100.0, "RPBE": 0.0}, {"member": "chd", "note": "As the precursor lands, a ligand already lets go of much of its hold on the metal, so its binding includes that, and its first barriers aren't those of the whole molecule. Whether a search finds such a form is partly chance, and can make similar precursors' binding differ by over 2 eV. The precursor's carbon has no sink in the model's main runs, so any that stays shuts the face, and limits the growth by assumption. A lack of deposition by the precursor alone, or a window's upper end, is therefore no sign that it's stable. In the other limit, if its carbon can also become graphite with no barrier, which may be too easy, the precursor alone first goes on depositing at 125 °C in rev-vdW-DF2. Only bare C atoms and chains become graphite, so any other fragments can jam the face, and delay that by over 100 K. Growth counts as self-limited at 125 °C in optB88-vdW, though it's unlimited at a lower temperature. Only thresholds tell the two apart, so it may still rise in step with the dose.", "RPBE": 0.0}]}]}